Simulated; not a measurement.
{"property": "local vibrational modes of a defect", "host": "zinc-blende InP", "formula": "InP", "defect": "an interstitial P", "symbol": "P_i", "charge": "0", "space_group_of_the_host": "F-43m", "series": ["Local modes of an interstitial atom in zinc-blende InP", "Local modes of P_i in zinc-blende InP, by charge", "Local modes of P_i(0) across hosts"], "method": "Every value is calculated by DFT, and not measured, in the plane-wave PAW program VASP 6.6.1, and is in the meta-GGA r²SCAN unless it's under another method's name. The cell has 64 sites, on the lattice of r²SCAN in our DFT code, with a shifted 2×2×2 k-mesh, a cutoff of 500 eV and the PAW files In_d and P_GW. Each run began with a rough one in PBEsol. The form and spin that it starts from were the lowest at this charge in HSE06, in a search of many sites, shapes and spins in our DFT code, in which this charge is stable for some Fermi levels. That leaves out states whose carrier spreads into the host's bands. Such a search misses a lower form in about 4% of cases. r²SCAN relaxed that start, and moved the light atom (P#1) by ±0.02 Å along three axes. The other force constants began as the perfect supercell's in r²SCAN, with guessed springs for new bonds. Those that a local mode needs were then calculated, by further moves along it, until at least 95% of it lay along calculated moves. That analysis is by our own code. To compare methods, r²SCAN, the screened hybrid HSE06 and the GGAs PBEsol and RPBE were each set to relax the defect in a cell of 64 sites with one k-point, and to move it there along the highest of those modes, up to three (only the highest of a degenerate set), allowing for a small change in their shape. All keep that one lattice. Each method's own would change its values. There is no dispersion term, spin–orbit coupling, temperature or zero-point expansion of the lattice.", "lab_check": "For modes of heavier atoms, r²SCAN passed a check against 45 measured lines in semiconductors, with none in an oxide. It found no mode for one. Its harmonic values of the rest were 2.0% off on average and 9% at worst, and its changes between defects in one host were 8% off, with the right sign in 269 of the 270 that were over 3%. HSE06 was about 2% off, and PBEsol and RPBE 3 to 4% too low. Over both H and heavier atoms, 45 isotope shifts were 4.6% off. Most of the measured lines were read in abstracts, reviews and tables, and no mode in a gap of the host's bands was among them.", "known_error": "No larger cell was tried in this host. In silicon, a cell of this size with this k-mesh mostly gave wavenumbers up to 3% lower than one of 216 sites, and another structure for H beside Pt or Ag. Harder PAW files at 950 eV changed 115 defects' modes by 0.5% on average and 7% at most. Moving every atom changed three defects' by at most 0.2%. A mode near a band's edge can count as local in one cell and not in another, and one can be missed if it's weakly localised, above all in a gap, or if it lies mostly on a displaced neighbour. Under 1,000 cm⁻¹ HSE06's values, which come from its forces, are now and then rough. ", "definitions": "A local mode here lies outside the perfect crystal's phonon bands (over 1% above their top, or in a gap and 2.5% clear of them), and has at least 30% of its kinetic energy on the light atoms and their neighbours. The defect's other atoms may have modes of their own, which are given apart, and only where they were calculated and lie over 2% above the bands. The point group is that of the atoms within about 3 Å of the defect, to 0.05 Å. Modes that it makes degenerate are given as one, at their mean, since the cell's shape and its k-points can split them, and can lower the point group too. Wavenumbers are harmonic unless they're called anharmonic, and are for each element's commonest isotope. Whether a mode shows in infrared absorption or Raman scattering isn't calculated. A light atom's force constants and own wavenumbers are with every other atom held, along its three principal axes, and aren't lines of a spectrum. Its quartiles are those of the wavenumbers among which its kinetic energy along that axis is shared once all atoms move. Inside the host's bands these are rough, since they rest mostly on the perfect crystal's force constants, and are no sharp lines. A small v is a vacancy.", "structure_in_r²SCAN": {"shape": "One P lies between the sites, with 1 P at 2.13 Å and 3 In at 2.44 to 2.91 Å. Of the host's other atoms, these have drawn apart: P–In from 2.56 to 3.90 Å.", "point_group": "Cs", "atoms_Å": {"P#1": "0.000 0.000 0.000", "P#2": "-1.505 -0.021 1.504", "In#3": "0.765 2.192 -0.763", "In#4": "0.573 -1.212 2.582", "In#5": "-2.583 -1.214 -0.572", "In#6": "-2.510 2.044 2.510"}, "largest_force_left_eV/Å": 0.01}, "electrons_in_r²SCAN": {"net_spin_μB": 1, "moments_in_the_atoms'_spheres_μB": {"P#1": 0.28, "P#2": 0.11}, "least_gap_within_one_spin_at_the_k_point_eV": 0.89, "energies_of_other_net_spins_above_it_unrelaxed_with_64_sites_and_one_k_point_eV": {"3 μB": 1.64}}, "top_of_the_host's_phonon_bands_in_r²SCAN": "341 cm⁻¹, from the force constants of a perfect cell of 216 sites. Those lack the long-range field of the longest longitudinal optical waves, which may lie higher, or in a gap. Without that field a gap among the optical bands can also close, and a mode in it then isn't listed.", "local_modes": [{"r²SCAN_wavenumber_cm⁻¹": 527, "degeneracy": 1, "lies": "54% above the host's phonon bands", "motion": "It mainly stretches P#2–P#1.", "shares_of_its_kinetic_energy": {"P#1": 0.5, "P#2": 0.48}, "moves_for_a_longest_of_1": {"P#1": "0.68 0.25 -0.68", "P#2": "-0.68 0.20 0.67", "In#3": "-0.01 -0.06 0.01"}, "changes_of_bonds_with_those_moves": {"P#1–P#2": 1.93, "P#1–In#3": -0.71, "P#1–In#4": 0.6, "P#1–In#5": 0.6}, "direction_of_P#1's_move": "15° from a ⟨110⟩ direction", "by_method_with_64_sites_and_one_k_point_cm⁻¹": {"r²SCAN": 519, "HSE06": 522, "PBEsol": 478, "RPBE": 487}, "methods'_range_as_%_of_their_mean": 8.7}, {"r²SCAN_wavenumber_cm⁻¹": 275, "degeneracy": 1, "lies": "in the gap between the host's phonon bands, from 179 to 295 cm⁻¹", "shares_of_its_kinetic_energy": {"P#2": 0.46, "P#1": 0.27, "In#6": 0.08, "In#3": 0.06}, "moves_for_a_longest_of_1": {"P#1": "0.23 -0.69 -0.23", "P#2": "-0.10 -0.99 0.10", "In#3": "0.08 0.15 -0.09", "In#4": "-0.02 0.05 -0.04", "In#5": "0.03 0.05 0.02", "In#6": "-0.09 0.18 0.09"}, "changes_of_bonds_with_those_moves": {"P#1–P#2": 0.47, "P#1–In#3": 0.66, "P#1–In#4": -0.19, "P#1–In#5": -0.18}, "direction_of_P#1's_move": "25° from a ⟨100⟩ direction", "by_method_with_64_sites_and_one_k_point_cm⁻¹": {"r²SCAN": 280, "HSE06": 280, "PBEsol": 270, "RPBE": 277}, "methods'_range_as_%_of_their_mean": 3.6}, {"r²SCAN_wavenumber_cm⁻¹": 252, "degeneracy": 1, "lies": "in the gap between the host's phonon bands, from 179 to 295 cm⁻¹", "motion": "It's mostly a motion of other atoms, with under a tenth of its kinetic energy on P#1.", "shares_of_its_kinetic_energy": {"P#2": 0.71, "In#5": 0.07, "In#4": 0.07, "P#1": 0.04}, "moves_for_a_longest_of_1": {"P#1": "0.18 0.00 0.17", "P#2": "0.71 0.01 0.70", "In#4": "-0.10 0.07 -0.11", "In#5": "-0.11 -0.08 -0.10"}, "changes_of_bonds_with_those_moves": {"P#1–In#4": -0.33, "P#1–In#5": 0.34}, "by_method_with_64_sites_and_one_k_point_cm⁻¹": {"r²SCAN": 254, "HSE06": 255, "PBEsol": 247, "RPBE": 254}, "methods'_range_as_%_of_their_mean": 3.2}], "modes_above_the_bands_on_the_defect's_other_atoms": [{"r²SCAN_wavenumber_cm⁻¹": 359, "atom_with_the_largest_share": "P (73%), 3.1 Å from the nearest light atom, with In at 2.49 Å, In at 2.56 Å, In at 2.56 Å, In at 2.59 Å and P at 3.11 Å"}, {"r²SCAN_wavenumber_cm⁻¹": 352, "atom_with_the_largest_share": "P (13%), 0.0 Å from the nearest light atom, with P at 2.13 Å, In at 2.44 Å, In at 2.91 Å and In at 2.91 Å"}, {"r²SCAN_wavenumber_cm⁻¹": 350, "atom_with_the_largest_share": "P (22%), 5.6 Å from the nearest light atom, with In at 2.52 Å, In at 2.56 Å, In at 2.56 Å and In at 2.56 Å"}], "light_atoms_in_r²SCAN": [{"atom": "P#1", "neighbours_Å": {"P#2": 2.128, "In#3": 2.444, "In#4": 2.909, "In#5": 2.911}, "principal_axes": [{"axis": "-0.64 -0.43 0.64", "force_constant_eV/Å²": 18.3, "own_wavenumber_cm⁻¹": 401, "quartiles_cm⁻¹": [150, 350, 530]}, {"axis": "-0.30 0.91 0.30", "force_constant_eV/Å²": 8.27, "own_wavenumber_cm⁻¹": 269, "quartiles_cm⁻¹": [150, 280, 340]}, {"axis": "-0.71 0.00 -0.71", "force_constant_eV/Å²": 1.73, "own_wavenumber_cm⁻¹": 123, "quartiles_cm⁻¹": [90, 110, 120]}]}], "bonds_by_method_with_64_sites_and_one_k_point_Å": {"P#1–P#2": {"r²SCAN": 2.135, "HSE06": 2.138, "PBEsol": 2.171, "RPBE": 2.168}}, "host_crystal": {"primitive_cell_Å": ["2.9534 -2.9534 0.0000", "-2.9534 0.0000 -2.9533", "2.9534 2.9534 0.0000"], "supercell_matrices": {"64 sites": [[-2, -4, -2], [-2, 0, 2], [-2, 0, -2]]}}, "run_times": ["r²SCAN relaxation, force constants and local modes, in VASP, in the small cell, on a 2×2×2 k-mesh (65 atoms): 12,010 s on 32 vCPUs (AMD EPYC).", "r²SCAN relaxation and displacements, in VASP, in the small cell (65 atoms): 2,180 s on 16 vCPUs (Intel Xeon).", "HSE06 relaxation and displacements, in VASP, in the small cell (65 atoms): 6,925 s on 32 vCPUs (AMD EPYC).", "PBEsol relaxation and displacements, in VASP, in the small cell (65 atoms): 1,652 s on 16 vCPUs (AMD EPYC).", "RPBE relaxation and displacements, in VASP, in the small cell (65 atoms): 1,651 s on 16 vCPUs (Intel Xeon).", "r²SCAN single point at another spin, in VASP, in the small cell (65 atoms): 203 s on 16 vCPUs (Intel Xeon)."]}